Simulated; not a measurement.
{"formula": "La2Pt4In3Sn", "space_group": "P-4m2", "property": "plasma frequency and Fermi velocity", "method": {"name": "r²SCAN", "program": "The DFT code and BoltzTraP2 26.3.1", "known_error": "In our tests on 28 metals, its plasma frequencies missed the measured ones by 13% in the median and were mostly too high, most of all in the magnets Fe and FeSn, at 1.7 and 2.6 times the measured."}, "notes": ["BoltzTraP2 interpolated the bands from 228 irreducible k-points. The sums over the Fermi surface are at 300 K, without spin–orbit coupling. The plasma frequency is Drude's, unscreened. All electrons are taken to have one mean free path λ, which isn't calculated. Correlations that make electrons heavier are left out."], "values": {"plasma_frequency_eV": 4.09, "rms_fermi_velocity_1e5_m_per_s": 5.11, "resistivity_times_mean_free_path_1e-16_ohm_m2": 15.7, "lowest_plasma_frequency_eV": 2.93, "highest_plasma_frequency_eV": 4.56, "resistivity_times_mean_free_path_along_best_axis_1e-16_ohm_m2": 12.3, "resistivity_times_mean_free_path_along_worst_axis_1e-16_ohm_m2": 34.5}, "structure": {"cell": {"a": 4.702, "c": 10.372}, "sites": [["La", "2g", 0, 0.5, 0.2376], ["Pt", "1a", 0, 0, 0], ["Pt", "1b", 0.5, 0.5, 0], ["Pt", "2g", 0, 0.5, 0.6263], ["In", "1c", 0.5, 0.5, 0.5], ["In", "2g", 0, 0.5, 0.8774], ["Sn", "1d", 0, 0, 0.5]], "relaxed_in": "r²SCAN", "starting_structure": "a guess, made by putting other elements into a known structure and scaling its cell"}, "ground_state": {"method": "r²SCAN", "program": "dft", "energy_above_hull_meV_per_atom": 51, "magnetic_order": "none"}, "notes_on_the_results": {"notes": ["The plasma frequency is 4.56 eV in the ab plane and 2.93 along c, with a root mean square of 4.09. On their own k-mesh, these sums have 0.56 states per eV and atom at the Fermi level.", "The resistivity times λ is 12.3 × 10⁻¹⁶ Ω m² in the ab plane and 34.5 along c, with a harmonic mean of 15.7."]}, "run_times": {"this_property": ["r²SCAN single point with band energies (10 atoms, 196 k-points, bands at 40 k-points): 22 s on 4 vCPUs (AMD EPYC).", "r²SCAN single point with band energies, 4 runs (10 atoms, 196 k-points): from 13 s (bands at 105 k-points) to 34 s (bands at 320 k-points) on 16 vCPUs (AMD EPYC), summing to 95 s.", "BoltzTraP2, band interpolation and Boltzmann transport, 3 runs (10 atoms, 8 bands): from 5 s (40 irreducible k-points) to 7 s (228 irreducible k-points) on 4 vCPUs (AMD EPYC), summing to 18 s.", "Together these used 28 vCPU-minutes."]}}